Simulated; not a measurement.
{"formula": "RaSi7N10", "space_group": "Pc", "property": "orbital make-up of the electronic states", "method": {"name": "r²SCAN, with Löwdin's projections of the states", "program": "our DFT code", "known_error": "In our tests on 61 crystals, our DFT code and VASP agreed within 0.05 eV on a centre and 1 point on a share nine times in ten, but another choice of orbitals often changes a share by 10 to 60% of itself, and typically moves a centre by 0.1 eV, or by 0.3 for an early metal's d and 0.7 for a metal's p."}, "notes": ["Our DFT code projects the states on free atoms' orbitals, made orthogonal by Löwdin's method, and our own script averages over energy, so counts and shares are approximate.", "A shell's centre is the mean energy of the middle 80% of its filled states, over all its element's atoms, and its marks are the means around their 10% and 90% points. Its count includes its share of the bonds, so a formally empty shell has one too.", "What a shell has below the lowest energy that is counted, as in the 2s bands of N, O and F, is left out, so its count can be short.", "Energies are from the valence-band top, and states are counted down to −12 eV. A shell may have gaps between its marks, so its centre is a mean and needn't be a level. Weight in a distant band can pull a mark far out, and the centre too.", "The shares of the highest filled and the lowest empty state are means over any states that are degenerate with them. Those within 0.3 eV can differ, since a flatter band nearby can outweigh that state.", "The rest of the states lies in shells that aren't named, such as most elements' outer s, or in no orbital, as between the atoms. Most metals' empty p shells aren't projected on, so their neighbours' counts and shares take in part of that weight.", "The empty d shell of Ra is projected on for the shares, and not for the counts.", "The d shell of Ra is wide enough to take in part of the neighbours' states, so its weight in the filled states can be too high.", "The values leave out spin–orbit coupling.", "The remaining notes are on the crystal's structure and ground state.", "Nearly all the compounds of Ra from which the hull is built are copies of like elements' compounds, so a missing competing phase is likelier than usual.", "The gap in r²SCAN is typically 20 to 30% too narrow, by our tests."], "structure": {"cell": {"a": 6.89, "b": 6.731, "c": 9.644, "beta": 106.26}, "sites": [["Ra", "2a", -0.0017, 0.1062, 0.0021], ["Si", "2a", 0.1087, 0.3761, 0.368], ["Si", "2a", 0.2912, 0.3656, 0.6826], ["Si", "2a", 0.4183, 0.0275, 0.3468], ["Si", "2a", 0.474, 0.3716, 0.9877], ["Si", "2a", 0.599, 0.0279, 0.6584], ["Si", "2a", 0.6612, 0.3816, 0.2913], ["Si", "2a", 0.8482, 0.3935, 0.6024], ["N", "2a", 0.0697, 0.3894, 0.5438], ["N", "2a", 0.2156, 0.1613, 0.3448], ["N", "2a", 0.2544, 0.416, 0.8513], ["N", "2a", 0.3891, 0.1328, 0.6997], ["N", "2a", 0.4597, 0.4633, 0.1511], ["N", "2a", 0.5105, 0.1171, 0.0026], ["N", "2a", 0.6343, 0.1314, 0.3085], ["N", "2a", 0.6725, 0.4995, 0.9513], ["N", "2a", 0.7956, 0.1691, 0.657], ["N", "2a", 0.8791, 0.4234, 0.2388]], "relaxed_in": "r²SCAN", "starting_structure": "a guess, made by putting other elements into another crystal's structure, with its cell estimated from like compounds, by learned potentials and a fit to DFT's volumes"}, "values": {"filled_shells": {"Si 3p": {"electrons_per_atom": 1.1, "centre_eV": -5.02, "lower_mark_eV": -7.8, "upper_mark_eV": -2.3}, "N 2p": {"electrons_per_atom": 4.6, "centre_eV": -3.54, "lower_mark_eV": -7.7, "upper_mark_eV": -0.7}}, "shares_within_0.3_eV_of_the_valence_band_top_percent": {"N 2p": 91, "Si 3p": 3, "Ra 6d": 2, "the rest": 4}, "shares_within_0.3_eV_of_the_conduction_band_bottom_percent": {"Ra 6d": 35, "Si 3p": 32, "N 2p": 5, "the rest": 29}, "shares_of_the_highest_filled_state_percent": {"N 2p": 92, "Si 3p": 2, "Ra 6d": 2, "the rest": 4}, "shares_of_the_lowest_empty_state_percent": {"Ra 6d": 42, "Si 3p": 31, "N 2p": 4, "the rest": 23}}, "ground_state": {"method": "r²SCAN", "program": "our DFT code", "energy_above_hull_meV_per_atom": 0, "magnetic_order": "none"}, "run_times": {"this_property": ["Our DFT code, r²SCAN single point with density of states, 2 runs (36 atoms, 48 k-points, 486-point k-mesh for the density of states): 3.8 to 4.9 min each on 16 vCPUs (Intel Xeon).", "Of these, the runs added for the analysis of the shells (methods run: r²SCAN) used 60 vCPU-minutes.", "Of these, the runs added for the analysis of the band edges (methods run: r²SCAN) used 78 vCPU-minutes.", "A calculation may also rest on runs that weren't added for it."]}}